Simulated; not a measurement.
{"subject": "A substitution in water: the Si–O bond of Si(OH)₂F–OH, attacked in water by water, helped by H₃PO₄, with 3 further water molecules", "context": "The molecule can be a dissolved product of etching. The etchant is met in hot phosphoric acid. Clusters and etchants are crossed systematically, so this needn't be a workable etch, and one step's rate isn't a film's etch rate.", "cluster_smiles": "O[Si:1](O)(F)[OH:2]", "etchant_smiles": "[OH2:3].OP(O)(O)=O", "numbered_atoms": "1 is the centre, 2 leaves it, and 3 or an atom like it attacks. Protons on N, O, S and halogens are free to move, so the names are of the starting forms.", "total_charge": 0, "method": {"search": "A learned potential (OrbMol-v2), with a correction for the solvent that we fitted to DFT, searched at random for the complexes, intermediates and saddles, with protons passing directly or by way of the other molecules. It kept only paths on which the named etchant breaks the named bond, though a water may bind the centre too, and which leave the cluster's other bonds whole. So an attack by another of the molecules, on another bond or on a capping group may be faster. Most of that search ran on a quicker network that we taught to copy the potential, which then refined the lowest. All structures are closed shells, so no path by way of radicals, or of the solid's own electrons and holes, was searched.", "structures_and_vibrations": "B3LYP-D4 in PySCF, in a C-PCM continuum of water with SMD's radii (but at least 2 Å for metals), then converged the lowest candidates, followed each saddle downhill to both its ends by relaxations in short steps, and gave the vibrations, by differences of its forces. Its basis is def2-SVP on H to F, and def2-TZVP on heavier atoms without the main groups' f functions, with diffuse functions on N, chalcogens and halogens. Every structure, vibration and energy here is from DFT or beyond. ", "energies": "Final energies are single points by PySCF, in the def2-TZVPD basis with density fitting, in SMD's continuum of water at 25 °C, with SMD18's radii for Br and I and at least 2 Å for each metal. Elements past Kr have def2's scalar-relativistic core potentials, and there is no other relativity, no spin–orbit coupling and no counterpoise correction. The second continuum is C-PCM, with 1.2 times the van der Waals radii (1.32 Å for H, and at least 2.4 Å for metals) and no surface tensions. The values in a vacuum are on the same structures. There most ions with two or more negative charges don't bind their last electrons, which only the basis holds in.", "charges_and_bond_orders": "Charges, Wiberg's bond orders (both in intrinsic atomic orbitals) and frontier levels are ωB97M-V's in SMD. Atoms are numbered by their lines in that point's own structure, and angles are in degrees.", "free_energies": "A free energy adds to each method's energy the zero-point and thermal terms of a rigid rotor and harmonic oscillator, with Grimme's free-rotor entropy for soft modes, at 1 mol/L. Each state is the lowest arrangement that was found for it, with no symmetry number or entropy of conformers, so values are for one bond. Changes of conformer and of hydrogen bonds, the moves of protons away from an intermediate's centre or within the reactants' and products' complexes, and a metal's uptake of water are all taken to be fast.", "barriers_and_rates": "The barrier is the largest rise in free energy along the path, from the separate reactants, their complex, or any intermediate that is reached before that rise's top. B3LYP-D4, with estimated thermal terms, judges which minima off the path are so reached. But where such a minimum seemed deep enough to raise the barrier, and its way in lay within about 30 kJ/mol of that top, ωB97M-V at 25 °C settles it for all methods. Every method's barrier is along the path that is lowest by ωB97M-V, which needn't be its own lowest. Rates are Eyring's, with no tunnelling or recrossing. The continuum is that of pure water at 25 °C at every temperature, which is a rough stand-in for a hot or concentrated bath, and its own entropy is counted in the energy. Bringing molecules together costs a gas's entropy here, so a barrier from the separate reactants probably grows too fast with temperature, by roughly 15 kJ/mol in 100 K, and these rates give no reliable activation energy."}, "known_errors": "These calculations missed their check against measurements, in every method. On 31 measured rates of molecules in water, ωB97M-V's barriers are 13 kJ/mol (17%) off on average, which is over a hundredfold in rate. It orders 49 of 53 clearly different pairs of molecules' rates rightly, but its differences are about as far off as the measured ones are large. Against 19 etch rates of Si, Ge and their compounds, each taken as one site's barrier, it's 27 kJ/mol (30%) off, and orders only 16 of 21 clear pairs rightly, so it doesn't predict selectivities. Its 22 activation energies are 30 kJ/mol (51%) too low on average. No molecule tested an oxidation, fluoride's attack on Si, or any bond of Si or Ge but Si–O, and nothing tested HfO₂, ZrO₂, a low-k film or any III–V compound but AlN. For Si–O bonds, ωB97M-V's barriers are 13 kJ/mol (19%) too high on average for four methylsiloxanes with H₃O⁺ and OH⁻, but 30 (30%) too low against six etch rates of silica. Water's own path also runs in such a bath, so a barrier above water's doesn't mean that this etchant slows the step. In our own tests, three new searches in place of the one, with an earlier and less thorough way of following them up, moved 102 barriers by 4 kJ/mol (6%) on average, 13 of them by over 10, and by at most 26. Converging and vibrating the structures again in a triple-zeta basis on every atom moved 21 smaller cases' barriers by 1.2 kJ/mol (1.4%) on average, and by at most 4. The forces leave out the grid's response. Adding it, on a finer grid, moved 34 structures' free energies by 0.3 kJ/mol on average (0.4% of a typical barrier), and by at most 3.", "separate_reactants": {"about": "The zero of every level is the cluster alone at 1 mol/L, and the etchant together with its waters at 1 mol/L, each in the continuum.", "cluster": {"centre": "Si2", "centre's_charge": 2.03, "centre's_neighbours": [{"atoms": "Si2–O4", "group": "OH, which leaves", "length_ang": 1.617, "bond_order": 0.77, "charge": -0.91, "hydrogen_bonds_accepted": 0}, {"atoms": "Si2–O1", "group": "OH", "length_ang": 1.621, "bond_order": 0.77, "charge": -0.91, "hydrogen_bonds_accepted": 0, "angle_from_the_leaving_atom": 104}, {"atoms": "Si2–O3", "group": "OH", "length_ang": 1.624, "bond_order": 0.77, "charge": -0.92, "hydrogen_bonds_accepted": 0, "angle_from_the_leaving_atom": 110}, {"atoms": "Si2–F5", "group": "F", "length_ang": 1.612, "bond_order": 0.62, "charge": -0.59, "hydrogen_bonds_accepted": 0, "angle_from_the_leaving_atom": 111}], "highest_filled_eV": -11.903, "lowest_empty_eV": 0.567}, "etchant_with_its_waters": {"molecules": "H₃PO₄ + 4 H₂O", "highest_filled_eV": -11.133}}, "mechanism": "associative: the centre takes a new group, and the bond breaks afterwards", "lowest_path_found": [{"point": "the reactants' complex", "molecules": "SiH₃O₃F + H₃PO₄ + 4 H₂O", "free_energy_at_25_C_kJ_per_mol": {"ωB97M-V": 17.5, "PBE0-D3(BJ)": 7.5, "r²SCAN-D4": 7.4, "LC-ωPBE-D3(BJ)": 16.8, "ωB97M-V in C-PCM": 15.1}, "energy_without_thermal_terms_by_ωB97M-V_kJ_per_mol": -49.4, "centre": "Si2", "centre's_charge": 2.0, "centre's_neighbours": [{"atoms": "Si2–O5", "group": "OH, which leaves", "length_ang": 1.627, "bond_order": 0.76, "charge": -0.92, "hydrogen_bonds_accepted": 1}, {"atoms": "Si2–O1", "group": "OH", "length_ang": 1.626, "bond_order": 0.77, "charge": -0.93, "hydrogen_bonds_accepted": 0, "angle_from_the_leaving_atom": 112}, {"atoms": "Si2–O3", "group": "OH", "length_ang": 1.617, "bond_order": 0.79, "charge": -0.94, "hydrogen_bonds_accepted": 0, "angle_from_the_leaving_atom": 110}, {"atoms": "Si2–F4", "group": "F", "length_ang": 1.609, "bond_order": 0.62, "charge": -0.59, "hydrogen_bonds_accepted": 0, "angle_from_the_leaving_atom": 110}]}, {"point": "saddle 1", "what": "Between the two ends of its descents, Si2–O14 forms.", "unstable_mode_per_cm": "139i", "that_mode_mostly_changes": ["Si2–O14"], "free_energy_at_25_C_kJ_per_mol": {"ωB97M-V": 35.1, "PBE0-D3(BJ)": 35.5, "r²SCAN-D4": 30.2, "LC-ωPBE-D3(BJ)": 36.8, "ωB97M-V in C-PCM": 34.4}, "energy_without_thermal_terms_by_ωB97M-V_kJ_per_mol": -29.7, "centre": "Si2", "centre's_charge": 1.96, "centre's_neighbours": [{"atoms": "Si2–O5", "group": "OH, which leaves", "length_ang": 1.632, "bond_order": 0.75, "charge": -0.9, "hydrogen_bonds_accepted": 1}, {"atoms": "Si2–O1", "group": "OH", "length_ang": 1.668, "bond_order": 0.68, "charge": -0.87, "hydrogen_bonds_accepted": 1, "angle_from_the_leaving_atom": 116}, {"atoms": "Si2–O3", "group": "OH", "length_ang": 1.639, "bond_order": 0.76, "charge": -0.91, "hydrogen_bonds_accepted": 0, "angle_from_the_leaving_atom": 121}, {"atoms": "Si2–F4", "group": "F", "length_ang": 1.647, "bond_order": 0.56, "charge": -0.62, "hydrogen_bonds_accepted": 0, "angle_from_the_leaving_atom": 97}, {"atoms": "Si2–O14", "group": "OH₂", "length_ang": 2.228, "bond_order": 0.23, "charge": -0.73, "hydrogen_bonds_accepted": 0, "angle_from_the_leaving_atom": 86}]}, {"point": "intermediate 1", "what": "an adduct", "molecules": "SiH₅O₄F + H₃PO₄ + 3 H₂O", "free_energy_at_25_C_kJ_per_mol": {"ωB97M-V": 32.7, "PBE0-D3(BJ)": 31.5, "r²SCAN-D4": 26.3, "LC-ωPBE-D3(BJ)": 31.5, "ωB97M-V in C-PCM": 31.4}, "energy_without_thermal_terms_by_ωB97M-V_kJ_per_mol": -35.4, "centre": "Si2", "centre's_charge": 1.94, "centre's_neighbours": [{"atoms": "Si2–O5", "group": "OH, which leaves", "length_ang": 1.656, "bond_order": 0.73, "charge": -0.92, "hydrogen_bonds_accepted": 0}, {"atoms": "Si2–O1", "group": "OH", "length_ang": 1.651, "bond_order": 0.72, "charge": -0.9, "hydrogen_bonds_accepted": 1, "angle_from_the_leaving_atom": 123}, {"atoms": "Si2–O3", "group": "OH", "length_ang": 1.683, "bond_order": 0.66, "charge": -0.87, "hydrogen_bonds_accepted": 1, "angle_from_the_leaving_atom": 119}, {"atoms": "Si2–F4", "group": "F", "length_ang": 1.683, "bond_order": 0.53, "charge": -0.64, "hydrogen_bonds_accepted": 0, "angle_from_the_leaving_atom": 95}, {"atoms": "Si2–O14", "group": "OH₂", "length_ang": 1.938, "bond_order": 0.36, "charge": -0.7, "hydrogen_bonds_accepted": 0, "angle_from_the_leaving_atom": 84}]}, {"point": "saddle 2", "what": "Between the two ends of its descents, H20 moves from O7 to O6 and H27 moves from O14 to O11.", "unstable_mode_per_cm": "385i", "that_mode_mostly_changes": ["O14–H27", "O11–H27"], "free_energy_at_25_C_kJ_per_mol": {"ωB97M-V": 47.8, "PBE0-D3(BJ)": 37.4, "r²SCAN-D4": 30.8, "LC-ωPBE-D3(BJ)": 40.3, "ωB97M-V in C-PCM": 49.5}, "energy_without_thermal_terms_by_ωB97M-V_kJ_per_mol": -10.9, "note": "By ωB97M-V, with the thermal terms, it lies under a neighbouring minimum, and so is no barrier from that side.", "centre": "Si2", "centre's_charge": 1.93, "centre's_neighbours": [{"atoms": "Si2–O5", "group": "OH, which leaves", "length_ang": 1.697, "bond_order": 0.64, "charge": -0.85, "hydrogen_bonds_accepted": 1}, {"atoms": "Si2–O1", "group": "OH", "length_ang": 1.667, "bond_order": 0.72, "charge": -0.92, "hydrogen_bonds_accepted": 0, "angle_from_the_leaving_atom": 119}, {"atoms": "Si2–O3", "group": "OH", "length_ang": 1.688, "bond_order": 0.66, "charge": -0.87, "hydrogen_bonds_accepted": 1, "angle_from_the_leaving_atom": 118}, {"atoms": "Si2–F4", "group": "F", "length_ang": 1.722, "bond_order": 0.5, "charge": -0.65, "hydrogen_bonds_accepted": 0, "angle_from_the_leaving_atom": 90}, {"atoms": "Si2–O14", "group": "OH", "length_ang": 1.777, "bond_order": 0.5, "charge": -0.81, "hydrogen_bonds_accepted": 1, "angle_from_the_leaving_atom": 90}], "other_changing_bonds": [{"atoms": "O6–H20", "length_ang": 1.07, "bond_order": 0.57}, {"atoms": "O7–H20", "length_ang": 1.402, "bond_order": 0.26}, {"atoms": "O11–H27", "length_ang": 1.141, "bond_order": 0.49}, {"atoms": "O14–H27", "length_ang": 1.278, "bond_order": 0.35}]}, {"point": "intermediate 2", "what": "an adduct", "molecules": "SiH₄O₄F⁻ + H₃PO₄ + H₃O⁺ + 2 H₂O", "free_energy_at_25_C_kJ_per_mol": {"ωB97M-V": 52.1, "PBE0-D3(BJ)": 44.2, "r²SCAN-D4": 37.5, "LC-ωPBE-D3(BJ)": 46.6, "ωB97M-V in C-PCM": 53.1}, "energy_without_thermal_terms_by_ωB97M-V_kJ_per_mol": -16.0, "centre": "Si2", "centre's_charge": 1.92, "centre's_neighbours": [{"atoms": "Si2–O5", "group": "OH, which leaves", "length_ang": 1.689, "bond_order": 0.65, "charge": -0.86, "hydrogen_bonds_accepted": 1}, {"atoms": "Si2–O1", "group": "OH", "length_ang": 1.687, "bond_order": 0.66, "charge": -0.88, "hydrogen_bonds_accepted": 1, "angle_from_the_leaving_atom": 119}, {"atoms": "Si2–O3", "group": "OH", "length_ang": 1.791, "bond_order": 0.5, "charge": -0.85, "hydrogen_bonds_accepted": 1, "angle_from_the_leaving_atom": 90}, {"atoms": "Si2–F4", "group": "F", "length_ang": 1.714, "bond_order": 0.5, "charge": -0.66, "hydrogen_bonds_accepted": 0, "angle_from_the_leaving_atom": 90}, {"atoms": "Si2–O12", "group": "OH", "length_ang": 1.671, "bond_order": 0.71, "charge": -0.92, "hydrogen_bonds_accepted": 0, "angle_from_the_leaving_atom": 119}]}, {"point": "saddle 3", "what": "Between the two ends of its descents, H22 moves from O10 to O5.", "unstable_mode_per_cm": "545i", "that_mode_mostly_changes": ["O5–H22", "O10–H22"], "free_energy_at_25_C_kJ_per_mol": {"ωB97M-V": 55.9, "PBE0-D3(BJ)": 48.3, "r²SCAN-D4": 41.4, "LC-ωPBE-D3(BJ)": 51.2, "ωB97M-V in C-PCM": 62.0}, "energy_without_thermal_terms_by_ωB97M-V_kJ_per_mol": -18.6, "centre": "Si2", "centre's_charge": 1.92, "centre's_neighbours": [{"atoms": "Si2–O5", "group": "OH, which leaves", "length_ang": 1.79, "bond_order": 0.49, "charge": -0.8, "hydrogen_bonds_accepted": 1}, {"atoms": "Si2–O1", "group": "OH", "length_ang": 1.703, "bond_order": 0.62, "charge": -0.84, "hydrogen_bonds_accepted": 2, "angle_from_the_leaving_atom": 87}, {"atoms": "Si2–O3", "group": "OH", "length_ang": 1.681, "bond_order": 0.68, "charge": -0.87, "hydrogen_bonds_accepted": 1, "angle_from_the_leaving_atom": 90}, {"atoms": "Si2–F4", "group": "F", "length_ang": 1.705, "bond_order": 0.52, "charge": -0.64, "hydrogen_bonds_accepted": 0, "angle_from_the_leaving_atom": 178}, {"atoms": "Si2–O12", "group": "OH", "length_ang": 1.674, "bond_order": 0.7, "charge": -0.88, "hydrogen_bonds_accepted": 1, "angle_from_the_leaving_atom": 88}], "other_changing_bonds": [{"atoms": "O5–H22", "length_ang": 1.245, "bond_order": 0.38}, {"atoms": "O10–H22", "length_ang": 1.168, "bond_order": 0.46}]}, {"point": "intermediate 3", "what": "an adduct", "molecules": "SiH₅O₄F + H₃PO₄ + 3 H₂O", "free_energy_at_25_C_kJ_per_mol": {"ωB97M-V": 34.7, "PBE0-D3(BJ)": 31.4, "r²SCAN-D4": 26.2, "LC-ωPBE-D3(BJ)": 34.3, "ωB97M-V in C-PCM": 31.0}, "energy_without_thermal_terms_by_ωB97M-V_kJ_per_mol": -40.8, "centre": "Si2", "centre's_charge": 1.93, "centre's_neighbours": [{"atoms": "Si2–O5", "group": "OH₂, which leaves", "length_ang": 1.848, "bond_order": 0.42, "charge": -0.72, "hydrogen_bonds_accepted": 0}, {"atoms": "Si2–O1", "group": "OH", "length_ang": 1.684, "bond_order": 0.66, "charge": -0.87, "hydrogen_bonds_accepted": 1, "angle_from_the_leaving_atom": 86}, {"atoms": "Si2–O3", "group": "OH", "length_ang": 1.66, "bond_order": 0.73, "charge": -0.92, "hydrogen_bonds_accepted": 0, "angle_from_the_leaving_atom": 86}, {"atoms": "Si2–F4", "group": "F", "length_ang": 1.704, "bond_order": 0.52, "charge": -0.64, "hydrogen_bonds_accepted": 0, "angle_from_the_leaving_atom": 178}, {"atoms": "Si2–O12", "group": "OH", "length_ang": 1.674, "bond_order": 0.68, "charge": -0.88, "hydrogen_bonds_accepted": 1, "angle_from_the_leaving_atom": 89}]}, {"point": "saddle 4", "what": "Between the two ends of its descents, Si2–O5 breaks.", "unstable_mode_per_cm": "139i", "that_mode_mostly_changes": ["Si2–O5"], "free_energy_at_25_C_kJ_per_mol": {"PBE0-D3(BJ)": 51.7, "r²SCAN-D4": 45.0, "LC-ωPBE-D3(BJ)": 56.5, "ωB97M-V in C-PCM": 62.8}, "energy_without_thermal_terms_by_ωB97M-V_kJ_per_mol": -19.1, "centre": "Si2", "centre's_charge": 1.95, "centre's_neighbours": [{"atoms": "Si2–O5", "group": "OH₂, which leaves", "length_ang": 2.228, "bond_order": 0.23, "charge": -0.74, "hydrogen_bonds_accepted": 0}, {"atoms": "Si2–O1", "group": "OH", "length_ang": 1.636, "bond_order": 0.75, "charge": -0.9, "hydrogen_bonds_accepted": 1, "angle_from_the_leaving_atom": 87}, {"atoms": "Si2–O3", "group": "OH", "length_ang": 1.656, "bond_order": 0.71, "charge": -0.88, "hydrogen_bonds_accepted": 1, "angle_from_the_leaving_atom": 82}, {"atoms": "Si2–F4", "group": "F", "length_ang": 1.649, "bond_order": 0.56, "charge": -0.62, "hydrogen_bonds_accepted": 0, "angle_from_the_leaving_atom": 176}, {"atoms": "Si2–O12", "group": "OH", "length_ang": 1.645, "bond_order": 0.74, "charge": -0.91, "hydrogen_bonds_accepted": 0, "angle_from_the_leaving_atom": 80}]}, {"point": "the products' complex", "molecules": "SiH₃O₃F + H₃PO₄ + 4 H₂O", "free_energy_at_25_C_kJ_per_mol": {"ωB97M-V": 16.1, "PBE0-D3(BJ)": 8.8, "r²SCAN-D4": 8.7, "LC-ωPBE-D3(BJ)": 14.8, "ωB97M-V in C-PCM": 15.3}, "energy_without_thermal_terms_by_ωB97M-V_kJ_per_mol": -42.2, "centre": "Si2", "centre's_charge": 2.01, "centre's_neighbours": [{"atoms": "Si2–O5", "group": "OH₂, which leaves", "length_ang": 3.634, "bond_order": 0, "charge": -0.77, "hydrogen_bonds_accepted": 1}, {"atoms": "Si2–O1", "group": "OH", "length_ang": 1.618, "bond_order": 0.77, "charge": -0.92, "hydrogen_bonds_accepted": 1}, {"atoms": "Si2–O3", "group": "OH", "length_ang": 1.62, "bond_order": 0.78, "charge": -0.93, "hydrogen_bonds_accepted": 0}, {"atoms": "Si2–F4", "group": "F", "length_ang": 1.614, "bond_order": 0.61, "charge": -0.59, "hydrogen_bonds_accepted": 0}, {"atoms": "Si2–O12", "group": "OH", "length_ang": 1.625, "bond_order": 0.77, "charge": -0.92, "hydrogen_bonds_accepted": 0}]}], "barrier": {"range_over_the_methods_kJ_per_mol": 17.8, "that_range_as_percent_of_ωB97M-V's_barrier": 32, "by_ωB97M-V_it_runs": "from the separate reactants to saddle 4", "its_parts_by_ωB97M-V_kJ_per_mol": {"energy_in_a_vacuum": -65.9, "the_continuum": 46.8, "zero_point_energy": 14.6, "thermal_enthalpy": -6.8, "minus_T_times_entropy": 67.3}, "the_same_rise_by_the_structures'_B3LYP-D4_kJ_per_mol": 48.8}, "rates": [{"celsius": 25, "log10_of_the_rate_per_second_with_1_mol_per_L_of_etchant": {"ωB97M-V": 3.0, "PBE0-D3(BJ)": 3.7, "r²SCAN-D4": 4.9, "LC-ωPBE-D3(BJ)": 2.9, "ωB97M-V in C-PCM": 1.8}, "log10_of_the_dilute_rate_constant_from_the_separate_reactants_by_ωB97M-V_L_per_mol_s": 3.0}, {"celsius": 80, "barrier_by_ωB97M-V_kJ_per_mol": 68.9, "log10_of_the_rate_per_second_with_1_mol_per_L_of_etchant": {"ωB97M-V": 2.7, "PBE0-D3(BJ)": 3.4, "r²SCAN-D4": 4.4, "LC-ωPBE-D3(BJ)": 2.7, "ωB97M-V in C-PCM": 1.7}}, {"celsius": 160, "barrier_by_ωB97M-V_kJ_per_mol": 88.0, "log10_of_the_rate_per_second_with_1_mol_per_L_of_etchant": {"ωB97M-V": 2.3, "PBE0-D3(BJ)": 3.0, "r²SCAN-D4": 3.8, "LC-ωPBE-D3(BJ)": 2.4, "ωB97M-V in C-PCM": 1.6}}], "other_saddles_or_held_points": {"about": "These are the structures' own B3LYP-D4 energies, with no thermal terms, above the reactants' complex. None is on the paths above.", "list": [{"between": ["the products' complex", "intermediate 1"], "is_a_saddle": true, "energy_kJ_per_mol": 73.5, "changing_bonds_ang": ["Si–O 1.86", "O–H 1.25", "O–H 1.17", "O–H 1.56", "O–H 1.43", "O–H 1.02", "O–H 1.07"]}]}, "starts_in_the_search": 9516, "series": ["Si–OH, with OH or F on the centre, in which what changes is the number of F groups on the centre", "Si(OH)₂F–OH with each etchant"], "structures_ang": {"the separate cluster": ["O -1.087 -1.129 0.441", "Si -0.142 0.113 -0.001", "O 1.451 -0.195 -0.054", "O -0.678 0.520 -1.471", "F -0.366 1.325 1.038", "H -0.945 -1.585 1.284", "H 1.980 -0.239 0.757", "H -0.212 1.190 -1.994"], "the reactants' complex": ["O 1.304 -2.138 -0.407", "Si 1.981 -1.324 0.826", "O 2.944 -0.093 0.415", "F 2.970 -2.404 1.494", "O 0.877 -0.828 1.914", "O -0.290 1.591 1.468", "O -3.037 -0.024 -2.208", "P -2.063 -0.323 -0.990", "O -0.623 -0.573 -1.563", "O -2.491 -1.482 -0.169", "O -2.091 1.078 -0.304", "O 1.748 2.228 -0.232", "O -1.341 -2.173 2.184", "O 0.704 1.326 -2.559", "H 0.570 -1.679 -0.878", "H 2.555 0.787 0.168", "H 0.130 0.743 1.760", "H -1.398 1.262 0.423", "H -0.587 2.047 2.270", "H -3.275 -0.807 -2.734", "H -0.123 0.229 -2.003", "H -1.789 -1.971 1.323", "H 1.013 2.227 0.427", "H 2.228 3.062 -0.112", "H -1.219 -3.134 2.191", "H 0.050 -1.394 2.054", "H 0.150 1.996 -2.989", "H 1.102 1.772 -1.768"], "saddle 1": ["O -0.372 -1.269 -1.910", "Si 1.175 -1.829 -1.639", "O 2.211 -1.956 -2.903", "F 0.800 -3.431 -1.570", "O 1.732 -1.681 -0.112", "O -0.185 -1.833 1.844", "O -1.735 2.707 0.795", "P -0.898 1.419 0.546", "O -1.025 0.590 1.868", "O -1.648 0.638 -0.598", "O 0.509 1.755 0.169", "O 2.696 0.438 1.171", "O -4.133 2.469 1.717", "O 1.629 0.344 -1.829", "H -1.034 -1.969 -2.034", "H 2.715 -1.170 -3.156", "H 2.171 -0.863 0.252", "H 0.220 -2.086 2.689", "H 0.543 -1.877 1.178", "H -2.682 2.586 1.158", "H -0.673 -0.375 1.861", "H 3.487 0.867 0.811", "H -1.126 -0.070 -1.085", "H 1.951 1.039 0.939", "H -4.709 1.992 1.098", "H -4.148 1.935 2.529", "H 1.306 0.713 -2.666", "H 1.223 0.915 -1.123"], "intermediate 1": ["O 2.301 0.656 0.457", "Si 2.237 0.179 -1.122", "O 0.855 0.607 -1.982", "F 3.105 1.520 -1.653", "O 3.282 -0.932 -1.767", "O 1.172 -0.697 2.519", "O -3.354 -0.055 0.533", "P -1.834 0.236 0.363", "O -1.633 0.615 -1.151", "O -1.655 1.514 1.240", "O -0.935 -0.899 0.755", "O -4.263 -2.289 -0.377", "O 0.598 2.720 1.069", "O 1.247 -1.389 -0.559", "H 1.960 0.076 1.186", "H 0.959 1.417 -2.507", "H 4.024 -0.543 -2.254", "H 1.045 -0.064 3.243", "H -4.175 -2.352 -1.343", "H 0.298 -0.758 2.073", "H -0.680 0.588 -1.484", "H -0.743 1.988 1.191", "H -3.690 -0.944 0.161", "H -3.761 -3.046 -0.032", "H 0.872 3.125 1.906", "H 1.289 2.042 0.864", "H 0.363 -1.247 -0.089", "H 1.115 -2.069 -1.239"], "saddle 2": ["O 3.418 -0.197 -1.568", "Si 1.771 -0.311 -1.795", "O 0.727 1.002 -1.612", "F 1.924 0.021 -3.478", "O 1.090 -1.824 -2.148", "O -0.643 -3.093 -0.820", "O -2.247 -1.432 0.062", "P -1.760 -0.133 0.644", "O -1.636 1.003 -0.446", "O -2.811 0.382 1.670", "O -0.378 -0.255 1.337", "O -2.256 2.578 2.857", "O 0.378 1.937 2.928", "O 1.562 -0.625 -0.058", "H 3.918 -0.048 -2.384", "H 0.600 1.501 -2.433", "H 1.027 -2.035 -3.093", "H 0.091 -2.578 -1.347", "H -0.210 -3.546 -0.075", "H -1.334 -2.380 -0.422", "H -0.741 1.028 -0.909", "H -2.613 1.286 2.124", "H -2.424 3.355 2.301", "H -1.267 2.500 2.916", "H 0.219 1.152 2.359", "H 0.974 2.503 2.414", "H 0.528 -0.443 0.671", "H 2.094 -1.349 0.303"], "intermediate 2": ["O 0.495 -0.077 2.210", "Si -0.482 -1.242 1.480", "O -1.878 -0.132 1.644", "F 0.903 -2.242 1.341", "O -0.659 -1.228 -0.200", "O 2.749 0.756 1.040", "O -1.702 2.016 0.462", "P -1.413 1.957 -1.061", "O -2.395 2.972 -1.780", "O -1.826 0.537 -1.576", "O -0.024 2.358 -1.439", "O -1.306 -2.396 2.365", "O 1.437 -1.679 -1.942", "O 2.023 0.838 -1.379", "H 0.024 0.710 2.523", "H -2.745 -0.537 1.499", "H 0.093 -1.576 -0.727", "H 2.346 0.801 -0.388", "H 1.954 0.404 1.527", "H -1.817 1.070 0.989", "H -3.336 2.869 -1.551", "H -1.386 -0.230 -1.037", "H -0.817 -3.223 2.478", "H 2.174 -2.283 -1.757", "H 1.166 -1.872 -2.854", "H 1.788 -0.103 -1.647", "H 1.175 1.420 -1.412", "H 3.459 0.113 1.190"], "saddle 3": ["O 0.853 0.246 -1.112", "Si 0.116 1.682 -0.570", "O 0.888 2.464 0.702", "F 0.963 2.598 -1.732", "O -0.773 0.663 0.603", "O -0.848 -2.957 0.707", "O 2.488 -0.988 0.750", "P 1.881 -0.685 2.193", "O 2.136 0.856 2.476", "O 0.346 -0.883 2.079", "O 2.560 -1.512 3.211", "O -1.366 2.156 -1.187", "O -0.848 -1.726 -1.516", "O -2.870 -0.155 -1.724", "H 1.449 0.378 -1.866", "H 1.505 3.161 0.431", "H -1.480 1.119 1.082", "H -0.308 -3.763 0.679", "H -0.362 -2.331 1.295", "H 1.950 -0.612 0.008", "H 1.676 1.495 1.859", "H -0.214 -0.132 1.381", "H -1.320 2.791 -1.917", "H -0.128 -1.030 -1.395", "H -0.880 -2.261 -0.627", "H -2.445 0.724 -1.578", "H -1.716 -1.181 -1.616", "H -3.252 -0.116 -2.614"], "intermediate 3": ["O 1.175 -1.526 -1.695", "Si 0.582 -0.045 -2.235", "O -0.522 0.063 -3.470", "F 1.918 0.175 -3.270", "O -0.867 -0.356 -1.131", "O 0.767 1.826 1.338", "O 0.821 -2.498 3.124", "P 0.771 -1.570 1.848", "O 1.599 -2.353 0.766", "O -0.605 -1.253 1.349", "O 1.562 -0.328 2.331", "O 0.937 1.324 -1.339", "O -2.618 1.502 -0.688", "O -1.858 1.137 1.903", "H 1.994 -1.789 -2.143", "H -0.131 0.272 -4.331", "H -1.550 0.392 -1.045", "H 1.253 0.597 1.915", "H -0.186 1.804 1.580", "H 0.461 -3.394 3.002", "H 1.421 -2.057 -0.183", "H -0.734 -0.720 -0.207", "H 1.702 1.821 -1.664", "H 0.787 1.673 0.360", "H -2.333 2.377 -0.995", "H -2.473 1.507 0.290", "H -1.518 0.213 1.855", "H -2.355 1.207 2.732"], "saddle 4": ["O -1.302 0.222 1.350", "Si -2.285 -0.717 0.438", "O -2.062 -0.731 -1.203", "F -3.553 0.336 0.406", "O -0.620 -2.196 0.349", "O -0.540 1.349 -2.241", "O 3.626 -0.516 1.420", "P 2.125 -0.130 1.036", "O 1.190 -0.240 2.203", "O 2.271 1.375 0.549", "O 1.770 -1.027 -0.142", "O -3.016 -2.013 1.139", "O -0.140 2.445 0.239", "O 1.459 -0.119 -2.436", "H -0.418 -0.083 1.691", "H -1.213 0.687 -1.958", "H 0.284 -1.825 0.166", "H -0.402 1.902 -1.434", "H -1.496 -1.441 -1.543", "H 3.970 -0.059 2.207", "H -0.534 -2.738 1.149", "H 1.394 1.852 0.450", "H -3.941 -1.875 1.396", "H -0.694 1.781 0.717", "H -0.373 3.315 0.598", "H 1.635 -0.497 -1.463", "H 2.242 0.390 -2.710", "H 0.625 0.550 -2.375"], "the products' complex": ["O -2.703 -0.440 0.769", "Si -2.827 -0.839 -0.794", "O -1.601 -1.732 -1.363", "F -2.856 0.576 -1.570", "O -1.468 -2.103 2.331", "O 3.910 1.485 -1.054", "O 3.023 -0.541 0.407", "P 1.470 -0.510 0.638", "O 1.044 -1.682 1.440", "O 1.210 0.896 1.275", "O 0.752 -0.526 -0.768", "O -4.235 -1.603 -1.064", "O -1.198 1.770 1.404", "O 1.436 1.387 -2.317", "H -2.274 -1.098 1.410", "H 4.127 2.276 -0.534", "H -0.526 -1.956 2.056", "H 4.701 1.303 -1.588", "H -0.692 -1.389 -1.190", "H 3.402 0.222 -0.126", "H -1.509 -1.853 3.266", "H 0.238 1.222 1.337", "H -4.420 -1.981 -1.938", "H -1.812 1.023 1.207", "H -1.427 2.066 2.298", "H 0.973 0.255 -1.402", "H 2.335 1.573 -1.959", "H 0.926 2.200 -2.171"]}, "run_times": ["search by a learned potential (OrbMol-v2) plus a model of solvation (28 atoms): 686 s on 32 vCPUs (Intel Xeon).", "convergence of saddles, with the descents to their ends, by B3LYP-D4 in C-PCM water, in PySCF, 5 runs (28 atoms): 488 to 830 s each on 16 vCPUs (AMD EPYC, Intel Xeon).", "relaxation of the lowest candidates by B3LYP-D4 in C-PCM water, in PySCF, 8 runs (28 atoms): 48 to 641 s each on 16 vCPUs (AMD EPYC, Intel Xeon).", "vibrations by B3LYP-D4 in C-PCM water, in PySCF, 10 runs (28 atoms): 505 to 1,023 s each on 32 vCPUs (AMD EPYC, Intel Xeon).", "def2-TZVPD single points in PySCF, in four functionals in SMD water, and in ωB97M-V also in C-PCM and a vacuum, 11 runs (28 atoms): 656 to 1,436 s each on 8 vCPUs (AMD EPYC, Intel Xeon).", "search by a learned potential (OrbMol-v2) plus a model of solvation, 2 runs (3 to 8 atoms): 10 to 142 s each on 4 vCPUs (AMD EPYC).", "relaxation of the lowest candidates by B3LYP-D4 in C-PCM water, in PySCF, 2 runs (3 to 8 atoms): 17 to 61 s each on 4 vCPUs (AMD EPYC).", "vibrations by B3LYP-D4 in C-PCM water, in PySCF, 2 runs (3 to 8 atoms): 7 to 67 s each on 4 vCPUs (AMD EPYC).", "search by a learned potential (OrbMol-v2) plus a model of solvation (20 atoms): 636 s on 16 vCPUs (Intel Xeon).", "relaxation of the lowest candidates by B3LYP-D4 in C-PCM water, in PySCF (20 atoms): 182 s on 8 vCPUs (AMD EPYC).", "vibrations by B3LYP-D4 in C-PCM water, in PySCF (20 atoms): 343 s on 16 vCPUs (AMD EPYC).", "def2-TZVPD single points in PySCF, in four functionals in SMD water, and in ωB97M-V also in C-PCM and a vacuum, 3 runs (3 to 20 atoms): 18 to 464 s each on 4 vCPUs (AMD EPYC, Intel Xeon)."]}